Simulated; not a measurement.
{"reaction": "Cu(hfac)(cod) + AlH3 → CuH(cod) + AlH2(hfac)", "what": "Exchange of ligands in the gas: hfac on Cu changes places with H on the Al of AlH3.", "abbreviations": {"cod": "1,5-cyclooctadiene, C8H12", "hfac": "hexafluoroacetylacetonate, C5HO2F6"}, "about": "One reaction of two uncharged molecules in the gas. The first is a precursor for atomic layer or chemical vapour deposition, a fragment of one or the product of its earlier exchanges, and the other a co-reactant, etchant, by-product or radical that it may meet. Such reactions run where doses overlap, and are only analogues of those on a surface. The reaction was listed by rule, so the same pair may react faster in another way, and its molecules may never have been made. Each is taken as a monomer, though some, such as BH3 and many of Al's, dimerise. Formulas show which atoms are joined, and no multiple bonds.", "method": {"program": "PySCF 2.15.1, in Gaussian basis sets with density fitting. Elements beyond Kr have scalar-relativistic core potentials, and lighter ones no relativity.", "search": "The learned potential OrbMol-v2 searched each molecule's shapes, conformers and spins. It sought the path from random guesses with the bonds half made, and by drawing the free molecules together, and followed each saddle down on both sides. Isomers of one complex are taken to interconvert freely.", "structures": "The lowest few forms of each molecule and the lowest path's saddles were relaxed in ωB97X-D3(BJ), in def2-TZVP with def2-SVP on C and H. So were that path's intermediates, and the reactants' complex and the deepest one where the potential binds them by over 34 kJ/mol, in one whole spin. That functional also gave the harmonic vibrations (by finite differences), the dipoles, the Mayer bond orders and the Hirshfeld charges, whose free atoms are spherical, spin-restricted Hartree–Fock ones.", "energies": "Single points on those structures in def2-TZVPD, with no counterpoise correction. ωB97M-V is the main method, and each molecule has the spin that is lowest in it. Open shells are unrestricted, and so is a singlet saddle, pair's complex or molecule with a partly filled d shell, where ωB97X-D3(BJ) finds that lower. Those states were tested for stability only in that functional, from which the others start. The d⁰ molecules of Cr, Ru and Os were tested too, unless a doubt says otherwise, but are taken as open shells only where all four functionals prefer that by 8 kJ/mol or more, since exact exchange favours it. Other singlet molecules are restricted and untested. r²SCAN has no exact exchange, and usually puts barriers too low. Spin–orbit coupling is left out, but for the levels of free O, OH and halogen atoms, which are from separate first-order PBE0 runs in our DFT code.", "thermal_terms": "Ideal gases at 1 bar, of rigid rotors with unscaled harmonic vibrations, each in one conformer. The entropy of modes under about 100 cm⁻¹ is damped by Grimme's formula. All the methods share these terms.", "rates": "Transition-state theory from the free reactants over each saddle, with Eckart's tunnelling. That is in series with their meeting, as hard spheres 5 Å across, and with the products' parting, by detailed balance with such a meeting (or for a single product, with its falling apart at kT/h). They're forward rates, in the limit of high pressure, with any complex in a steady state. An error of 10 kJ/mol changes one eightfold at 300 °C. The shared entropies' error can be tenfold too, and isn't in the spread."}, "known_errors": ["Against measurements on small molecules, ωB97M-V missed three of our five marks. Its reaction enthalpies are off by 7 kJ/mol on average (8%) in 27 cases with no transition metal, which passed, and by 20 (24%) in 14 with one, which missed. Its 16 rates of abstraction are off threefold on average, which passed. Its 12 other rates are off twentyfold, and their changes between like cases by 106%, which missed. The worst are its only two of transition metals: Ti(NMe2)4 with NH3 is ten million times too slow, for no known reason, and Fe(CO)4 with H2, which changes spin, 20,000 times too fast. Its 20 activation energies are off by 7 kJ/mol (42%), which missed. In that order CCSD(T), which lacks that Ti case, is off by 6%, 16%, elevenfold, eightfold and 21%. Four more cases have no calculated rate. Nearly all the rates are of silanes and germanes, and none is of Mo, W, Ru, Rh or Ir, nor of an exchange between centres, a silylation, an addition to an oxo or a transfer of O.", "In 47 random cases with a rate, most of them small, a separate search from other random starts gave one over ten times higher in 1 (2%), by 300,000 times, and over ten times lower in 2.", "DFT refines only the potential's lowest saddle for a stage, unless that fails. "], "molecules": {"Cu(hfac)(cod)": {"spin": "singlet", "reacting_bonds": ["Cu–O 1.99 Å, order 0.40; summed over that group's 2 donor atoms, 0.80"], "charges_e": ["Cu +0.42"], "dipole_D": 5.46, "symmetry_number": 1}, "AlH3": {"spin": "singlet", "reacting_bonds": ["Al–H 1.59 Å, order 0.95"], "charges_e": ["Al +0.49"], "dipole_D": 0.0, "symmetry_number": 6}, "CuH(cod)": {"spin": "singlet", "reacting_bonds": ["Cu–H 1.54 Å, order 1.00"], "charges_e": ["Cu +0.15"], "dipole_D": 5.58, "symmetry_number": 1}, "AlH2(hfac)": {"spin": "singlet", "reacting_bonds": ["Al–O 1.87 Å, order 0.64; summed over that group's 2 donor atoms, 1.28"], "charges_e": ["Al +0.45"], "dipole_D": 2.13, "symmetry_number": 2}}, "reaction_enthalpy_at_298_K_kJ_mol": {"ωB97M-V": -59.5, "PW6B95-D3(BJ)": -61.2, "PBE0-D3(BJ)": -56.9, "r²SCAN-D4": -53.0, "range": "8.2 kJ/mol, 14% of their mean size", "signs": "agree"}, "of_which_zero_point_kJ_mol": 5.0, "reaction_entropy_at_298_K_J_mol_K": 33.1, "ωB97M-V_reaction_free_energy_at_1_bar_kJ_mol": {"100 °C": -72.5, "200 °C": -76.7, "300 °C": -81.1, "400 °C": -85.6}, "paths": [{"whole_spin": "singlet", "tries": 96, "path": "The lowest found. A lower one may exist.", "stages": [{"no_barrier": "On the potential the free reactants can fall together into an intermediate with both the old and the new bonds with no barrier. ωB97X-D3(BJ) single points at 24 places on that approach, from +7 to -158 kJ/mol over those molecules in their lowest spins, show none over 4 kJ/mol, though one between two of them wouldn't show, and that functional and basis tend to bind more than ωB97M-V does."}, {"saddle_between": "an intermediate with both the old and the new bonds and the products' complex, by descents on the potential, whose saddle is like this one", "imaginary_mode_cm-1": "53i", "enthalpy_over_the_free_reactants_at_298_K_kJ_mol": {"ωB97M-V": -125.0, "PW6B95-D3(BJ)": -131.3, "PBE0-D3(BJ)": -126.7, "r²SCAN-D4": -119.0, "range": "12.3 kJ/mol, 10% of their mean size", "signs": "agree"}, "of_which_zero_point_kJ_mol": 9.6, "entropy_at_298_K_J_mol_K": -161.9, "parting": ["Cu–O 2.36 Å, order 0.12", "Al–H 1.71 Å, order 0.60"], "forming": ["Cu–H 1.69 Å, order 0.36", "Al–O 1.80 Å, order 0.73"], "other_bonds_between_the_two": ["Cu–Al 2.42 Å, order 0.37", "Cu–H 2.04 Å, order 0.18"], "charge_on_the_first_reactants_atoms_e": 0.21, "structure_Å": "Cu 0.00 0.00 0.00; C 1.51 -1.74 0.62; H 2.22 -1.10 1.16; C 0.36 -2.05 1.27; H 0.23 -1.61 2.27; C -0.70 -3.02 0.82; H -0.23 -3.87 0.31; H -1.18 -3.44 1.71; C -1.81 -2.41 -0.06; H -2.50 -1.83 0.57; H -2.42 -3.23 -0.49; C -1.36 -1.50 -1.18; H -2.09 -0.74 -1.48; C -0.20 -1.55 -1.88; H -0.07 -0.80 -2.66; C 0.90 -2.59 -1.75; H 0.46 -3.57 -1.51; H 1.38 -2.70 -2.73; C 1.99 -2.21 -0.73; H 2.61 -1.41 -1.15; H 2.67 -3.07 -0.59; O 1.93 1.31 0.31; C 2.50 1.97 1.17; C 2.06 3.17 1.81; H 2.72 3.64 2.54; C 0.87 3.81 1.53; O -0.06 3.48 0.72; C 0.56 5.14 2.25; F 1.52 5.51 3.10; F -0.59 5.02 2.95; F 0.40 6.12 1.35; C 3.88 1.44 1.65; F 4.79 2.42 1.79; F 4.38 0.53 0.81; F 3.73 0.84 2.86; Al -1.03 2.19 -0.08; H -1.04 0.88 1.02; H -0.23 1.52 -1.34; H -2.49 2.73 -0.34"}], "lowest_complexes_found": [{"what": "the products' complex", "enthalpy_over_the_free_reactants_at_298_K_kJ_mol": {"ωB97M-V": -186.7, "PW6B95-D3(BJ)": -191.0, "PBE0-D3(BJ)": -194.5, "r²SCAN-D4": -200.3, "range": "13.6 kJ/mol, 7% of their mean size", "signs": "agree"}, "entropy_at_298_K_J_mol_K": -170.2, "parting": ["Cu–O 3.35 Å, order 0.00", "Al–H 1.81 Å, order 0.49"], "forming": ["Cu–H 1.64 Å, order 0.41", "Al–O 1.88 Å, order 0.63; summed over that group's 2 donor atoms, 1.14"], "other_bonds_between_the_two": ["Cu–Al 2.37 Å, order 0.50", "Cu–H 1.65 Å, order 0.38"], "charge_on_the_first_reactants_atoms_e": 0.24}, {"what": "an intermediate with both the old and the new bonds", "enthalpy_over_the_free_reactants_at_298_K_kJ_mol": {"ωB97M-V": -141.7, "PW6B95-D3(BJ)": -144.2, "PBE0-D3(BJ)": -140.5, "r²SCAN-D4": -140.0, "range": "4.2 kJ/mol, 3% of their mean size", "signs": "agree"}, "entropy_at_298_K_J_mol_K": -155.1, "parting": ["Cu–O 2.05 Å, order 0.29", "Al–H 1.70 Å, order 0.53"], "forming": ["Cu–H 1.62 Å, order 0.46", "Al–O 1.85 Å, order 0.63"], "other_bonds_between_the_two": ["Cu–Al 2.67 Å, order 0.29"], "charge_on_the_first_reactants_atoms_e": 0.24}, {"what": "the reactants' complex", "enthalpy_over_the_free_reactants_at_298_K_kJ_mol": {"ωB97M-V": -70.8, "PW6B95-D3(BJ)": -68.3, "PBE0-D3(BJ)": -67.8, "r²SCAN-D4": -60.6, "range": "10.2 kJ/mol, 15% of their mean size", "signs": "agree"}, "entropy_at_298_K_J_mol_K": -155.7, "parting": ["Cu–O 2.13 Å, order 0.27; summed over that group's 2 donor atoms, 0.38", "Al–H 1.67 Å, order 0.62"], "forming": ["Cu–H 1.65 Å, order 0.37", "Al–O 3.17 Å, order 0.00"], "other_bonds_between_the_two": ["Cu–Al 2.79 Å, order 0.25", "C–Al 2.17 Å, order 0.51"], "charge_on_the_first_reactants_atoms_e": 0.25}]}], "rates": {"°C": [100, 200, 300, 400], "log10_rate_constant_cm3_per_molecule_and_s": {"ωB97M-V": [-9.4, -9.3, -9.3, -9.3], "PW6B95-D3(BJ)": [-9.4, -9.3, -9.3, -9.3], "PBE0-D3(BJ)": [-9.4, -9.3, -9.3, -9.3], "r²SCAN-D4": [-9.4, -9.3, -9.3, -9.3], "range": [0.0, 0.0, 0.0, 0.0]}, "ωB97M-V_log10_chance_per_collision": [0.0, 0.0, 0.0, 0.0], "ωB97M-V_limited_at_300_°C_by": "the reactants' meeting, so this is only a ceiling, and the need to line up can make the real rate far lower", "ωB97M-V_tunnelling_factor_at_the_highest_saddle": [1.0, 1.0, 1.0, 1.0]}, "doubts": ["Some of these results are doubtful; see the notes after them."], "notes_on_the_results": {"doubts": ["Its highest saddle lies below the free reactants in electronic energy, where transition-state theory overstates the rate."]}, "run_times": ["search over shapes, conformers and spins, with the learned potential OrbMol-v2 (35 atoms): 229 s on 16 vCPUs (AMD EPYC).", "ωB97X-D3(BJ) relaxations and vibrations, and single points in four functionals, in PySCF (35 atoms): 11,133 s on 32 vCPUs (Intel Xeon).", "search over shapes, conformers and spins, with the learned potential OrbMol-v2, 3 runs (4 to 22 atoms): 13 to 91 s each on 4 vCPUs (AMD EPYC, Intel Xeon).", "ωB97X-D3(BJ) relaxations and vibrations, and single points in four functionals, in PySCF (4 atoms): 15 s on 4 vCPUs (AMD EPYC).", "ωB97X-D3(BJ) relaxations and vibrations, and single points in four functionals, in PySCF (22 atoms): 1,646 s on 8 vCPUs (AMD EPYC).", "ωB97X-D3(BJ) relaxations and vibrations, and single points in four functionals, in PySCF (17 atoms): 1,351 s on 16 vCPUs (AMD EPYC).", "search for a reaction's path, with the learned potential OrbMol-v2 (39 atoms): 3,234 s on 16 vCPUs (AMD EPYC).", "ωB97X-D3(BJ) single points along a path, in PySCF (39 atoms): 2,550 s on 32 vCPUs (AMD EPYC).", "ωB97X-D3(BJ) saddle search and vibrations, and single points in four functionals, in PySCF (39 atoms): 18,041 s on 32 vCPUs (Intel Xeon).", "ωB97X-D3(BJ) relaxation of a complex, its vibrations, and single points in four functionals, in PySCF, 3 runs (39 atoms): 16,224 to 30,054 s each on 32 vCPUs (AMD EPYC, Intel Xeon)."]}